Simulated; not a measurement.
{"material": "Cmc2₁ MoP₂(111) on R-3m YOF(0001)", "family": "metals on semiconductors and insulators", "design": {"substrate": "YOF", "film": "MoP2", "fit": 1}, "method": "One abrupt interface between two stoichiometric slabs in vacuum, at 0 K, with the film strained to the substrate. Indices are on the axes of each space group's standard setting. Each crystal was relaxed beforehand in r²SCAN+rVV10 in VASP. The learned potential PET-MAD ranked its faces and endings, and with D3 chose the arrangement, and but for magnetic metals and some other magnets set the film's thinning and inner displacements and each slab's far face, which DFT holds as they are. r²SCAN+rVV10 in our DFT code (PAW, 480 eV, dipole correction) relaxed up to 6 Å on each side of the interface, and the same atoms of each slab alone, for up to three pairs of endings. The values are those of the pair with the highest work of separation less the cost of its two cuts, which is the potential's less what the bare slabs gain in DFT. Band edges are those of the unstrained bulk crystals in HSE06, plus any spin–orbit shift from r²SCAN in VASP, lined up by the atoms' potentials in each slab's middle, and followed to the interface along any field there.", "check_against_measurements": {"summary": "The barriers were compared with published measurements on 249 pairs, whatever face was measured and with a pair's two barriers related by its measured gap, and were 0.45 eV off for electrons and 0.53 for holes (root mean square), with the largest misses on wide gaps. Their differences between two substrates under one metal beat predicting none, though for electrons only narrowly without the gaps of over 5 eV, but those between two metals on one substrate didn't: they were 0.44 eV off against 0.38, though 70% of those measured at 0.2 eV or more had the right sign. The works were compared with those of 62 pairs, mostly from liquid drops on ceramics or glass and then raised by 28% (the median by which the solid metals' calculated surface energies exceed their liquids' measured surface tensions), and were 0.76 J/m² too high on average, most of all on nitrides, SiC and diamond, and their differences were worse than predicting none (1.04 against 0.54 J/m²). The dipole is unchecked. Where two metals' barriers were calculated to differ by 0.65 eV or more, the measured difference was typically a third of that, so a ranking of metals is the calculation's, and may not hold in real contacts. The 25 electron barriers that were calculated at 0.6 eV or less, with 1.5 eV or more for holes, were 0.5 eV too low on average. About a fifth of the library was added after this comparison: most of its magnets, ordered alloys and semimetals, every crystal of over 24 atoms, and those with Pr, Nd or a noble gas. Eleven electron barriers with those metals, seven of them Cr's, were then 0.77 eV off, or 0.43 without Cr on BN, which was 2.2 eV too low. Three more were stopped unfinished.", "properties": {"electron barrier": {"bar": "missed, with an error in a change of substrate of 0.63 eV, against a bar of 0.40 and 1.31 for predicting no change", "least_change_taken_as_resolved": "0.65 eV"}, "hole barrier": {"bar": "missed, with an error in a change of substrate of 0.80 eV, against a bar of 0.40 and 1.71 for predicting no change", "least_change_taken_as_resolved": "0.8 eV"}}, "failed": {"a barrier's change between two metals on one substrate": "an error of 0.44 eV, against a bar of 0.40 and 0.38 for predicting no change", "work of separation": "an error in a change of 1.04 J/m², against a bar of 0.45 and 0.54 for predicting no change"}}, "known_limit": "Against measurements of liquid metals on crystals with a gap, this method's works of separation did worse than predicting no change. They are those of ideal, clean faces, and can be many times the measured ones, above all on diamond, SiC and nitrides. Our DFT code often warns that a k-mesh, which is shifted off Γ, lacks the crystal's symmetry. For 107 bulk crystals with that warning, the HSE06 gaps were within 0.1 eV of VASP's. Its effect on the slabs is untested.", "warnings": ["Nothing tests how far the two crystals would react in time, or whether this interface could be grown. Other faces, endings or oxygen contents can give very different values."], "substrate": {"formula": "YOF", "space_group": "R-3m", "lattice_lengths_A": [3.786, 3.786, 18.832], "face": "(0001)", "cells_in_the_ending": 1, "outer_planes_before_relaxing": "F, Y at 1.0 Å, O at 1.6 Å", "on_the_relaxed_bare_face": "each element's outermost atom lies at a depth of 0.0 Å for F, 1.1 Å for Y and 1.6 Å for O", "hse06_gap_eV": 6.66, "r2scan_rvv10_gap_without_spin_orbit_coupling_eV": 5.47, "spin_orbit_coupling_included": true, "bare_ionisation_energy_eV": 7.53, "bare_electron_affinity_eV": 0.87}, "film": {"formula": "MoP2", "space_group": "Cmc2_1", "lattice_lengths_A": [3.156, 11.183, 4.99], "face": "(111)", "cells_in_the_ending": 1, "outer_planes_before_relaxing": "MoP₂, P at 0.5 Å, Mo at 1.0 Å, P at 1.4 Å", "on_the_relaxed_bare_face": "each element's outermost atom lies at a depth of 0.0 Å for P and 0.3 Å for Mo", "note": "The lattice lengths are the unstrained crystal's, and the bare levels the strained film's.", "bare_work_function_eV": 4.84}, "fit": "3 cells of MoP₂(111) on 8 of YOF(0001), with [11-2] along [1-210], in 99.3 Å² and 234 atoms; the film is strained by −0.4% and −2.1% in the plane and +0.6% along its normal", "values": {"electron_barrier_eV": 3.12, "hole_barrier_eV": 3.54, "work_of_separation_J_per_m2": 0.46, "shortest_distance_across_A": 2.21, "interface_dipole_eV": 0.85}, "standard_errors": {}, "definitions": {"electron_barrier_eV": "The substrate's conduction edge less the Fermi level.", "hole_barrier_eV": "The Fermi level less the substrate's valence edge.", "work_of_separation_J_per_m2": "The energy to part the interface into two relaxed slabs, with the film still strained.", "shortest_distance_across_A": "The shortest distance between an atom of the substrate and one of the film.", "interface_dipole_eV": "How far joining raises the film's levels against the substrate's, from where a common vacuum level puts them."}, "search": ["the learned potential PET-MAD, with D3's dispersion, relaxed 32 placings, and has a work of separation of 0.53 J/m² for this one", "YOF ends, before relaxing and in one cell of its face, in F, Y at 1.0 Å, O at 1.6 Å", "MoP₂ ends, before relaxing and in one cell of its face, in MoP₂, P at 0.5 Å, Mo at 1.0 Å, P at 1.4 Å"], "other_endings": [], "bonding": "shortest distance across 2.21 Å (Mo–F, the film's atom first); contacts within 1.17 times their covalent radii and 0.7 Å of both atoms' shortest: Mo–F 3.0 per nm² at 2.21–2.43 Å, P–Y 1.0 per nm² at 3.26 Å", "structure": {"cell_A": [[-7.572, 0.0, 0.0], [3.786, -13.115, 0.0], [0.0, 0.0, 44.8]], "symbols": "F Y O O Y F F Y O O Y F F Y O O Y F F Y O O Y F F Y O O Y F F Y O O Y F F Y O O Y F F Y O O Y F F Y O O Y F F Y O O Y F F Y O O Y F F Y O O Y F F Y O O Y F F Y O O Y F F Y O O Y F F Y O O Y F F Y O O Y F F Y O O Y F F Y O O Y F F Y O O Y F F Y O O Y F F Y O O Y F F Y O O Y F F Y O O Y F P Mo P P Mo P P Mo P P Mo P P Mo P P Mo P P Mo P P Mo P P Mo P P Mo P P Mo P P Mo P P Mo P P Mo P P Mo P P Mo P P Mo P P Mo P P Mo P P Mo P P Mo P P Mo P P Mo P P Mo P P Mo P P Mo P P Mo P P Mo P P Mo P P Mo P", "substrate_atoms": 144, "positions_from_the_learned_potential_A": [[0.0, -8.74, 6.63], [-1.89, -7.65, 7.69], [-1.89, -9.84, 8.26], [-1.89, -7.65, 9.95], [-3.79, -6.56, 10.51], [0.0, -8.74, 11.57], [-0.0, -6.56, 12.93], [-0.0, -8.74, 13.97], [-1.89, -7.65, 14.53], [-0.0, -8.74, 16.24], [-1.89, -7.65, 16.8], [-1.89, -9.84, 17.85], [-1.88, -7.67, 19.25], [-3.82, -6.54, 20.27], [-0.01, -8.8, 20.9], [-0.03, -6.57, 22.48], [-0.05, -8.8, 23.09], [-1.8, -7.6, 24.11], [-1.89, -5.46, 6.63], [-3.79, -4.37, 7.69], [-3.78, -6.56, 8.26], [-3.79, -4.37, 9.95], [-5.68, -3.28, 10.51], [-1.89, -5.46, 11.57], [-1.89, -3.28, 12.93], [-1.89, -5.46, 13.97], [-3.79, -4.37, 14.53], [-1.89, -5.46, 16.24], [-3.79, -4.37, 16.8], [-3.79, -6.56, 17.85], [-3.79, -4.38, 19.24], [-5.67, -3.29, 20.26], [-1.94, -5.5, 20.85], [-1.93, -3.31, 22.49], [-1.87, -5.45, 23.08], [-3.56, -3.82, 24.67], [-3.78, -2.18, 6.63], [-5.68, -1.09, 7.69], [-5.68, -3.28, 8.26], [-5.68, -1.09, 9.95], [3.79, -13.11, 10.51], [-3.79, -2.19, 11.57], [-3.79, -0.0, 12.93], [-3.79, -2.19, 13.97], [-5.68, -1.09, 14.53], [-3.79, -2.19, 16.24], [-5.68, -1.09, 16.8], [-5.68, -3.28, 17.85], [-5.69, -1.09, 19.23], [-3.77, -13.11, 20.24], [-3.79, -2.17, 20.8], [0.03, -13.1, 22.49], [-3.76, -2.14, 23.05], [-5.68, -1.12, 24.0], [-3.78, -8.74, 6.63], [1.89, -7.65, 7.69], [1.89, -9.84, 8.26], [1.89, -7.65, 9.95], [-0.0, -6.56, 10.51], [-3.79, -8.74, 11.57], [-3.79, -6.56, 12.93], [-3.79, -8.74, 13.97], [1.89, -7.65, 14.53], [-3.79, -8.74, 16.24], [1.89, -7.65, 16.8], [1.89, -9.84, 17.85], [1.87, -7.67, 19.26], [-0.02, -6.58, 20.25], [-3.78, -8.67, 20.89], [-3.86, -6.47, 22.71], [-3.74, -8.64, 23.17], [1.43, -7.65, 24.42], [-5.68, -5.46, 6.63], [0.0, -4.37, 7.69], [0.0, -6.56, 8.26], [0.0, -4.37, 9.95], [-1.89, -3.28, 10.51], [-5.68, -5.46, 11.57], [-5.68, -3.28, 12.93], [-5.68, -5.46, 13.97], [0.0, -4.37, 14.53], [-5.68, -5.46, 16.24], [-0.0, -4.37, 16.8], [0.0, -6.56, 17.85], [-0.02, -4.4, 19.25], [-1.9, -3.29, 20.25], [-5.7, -5.49, 20.83], [-5.61, -3.34, 22.55], [-5.81, -5.46, 23.08], [-0.06, -4.34, 24.02], [0.0, -2.18, 6.63], [-1.89, -1.09, 7.69], [-1.89, -3.28, 8.26], [-1.89, -1.09, 9.95], [-0.0, -13.11, 10.51], [0.0, -2.19, 11.57], [-0.0, -0.0, 12.93], [0.0, -2.19, 13.97], [-1.89, -1.09, 14.53], [-0.0, -2.19, 16.24], [-1.89, -1.09, 16.8], [-1.89, -3.28, 17.85], [-1.87, -1.08, 19.25], [0.01, -13.09, 20.23], [0.02, -2.21, 20.83], [-3.77, -13.1, 22.43], [0.01, -2.17, 23.04], [-1.82, -1.09, 23.96], [1.9, -12.02, 6.63], [0.0, -10.93, 7.69], [0.0, -13.12, 8.26], [0.0, -10.93, 9.95], [-1.89, -9.84, 10.51], [1.89, -12.02, 11.57], [1.89, -9.84, 12.93], [1.89, -12.02, 13.97], [0.0, -10.93, 14.53], [1.89, -12.02, 16.24], [-0.0, -10.93, 16.8], [0.0, -13.12, 17.85], [0.01, -10.9, 19.24], [-1.92, -9.84, 20.28], [1.89, -11.98, 20.84], [2.02, -9.82, 22.67], [1.91, -12.07, 23.08], [0.02, -10.93, 24.02], [-1.89, -12.02, 6.63], [-3.79, -10.93, 7.69], [-3.78, -13.12, 8.26], [-3.79, -10.93, 9.95], [1.89, -9.84, 10.51], [-1.89, -12.02, 11.57], [-1.89, -9.84, 12.93], [-1.89, -12.02, 13.97], [-3.79, -10.93, 14.53], [-1.89, -12.02, 16.24], [-3.79, -10.93, 16.8], [-3.79, -13.12, 17.85], [-3.79, -10.89, 19.26], [1.92, -9.83, 20.31], [-1.87, -12.01, 20.81], [-2.02, -9.88, 22.62], [-1.87, -12.09, 23.07], [-3.67, -11.87, 24.7], [-1.8, -11.37, 38.17], [-3.41, -9.85, 37.56], [-2.94, -7.49, 37.27], [1.93, -8.96, 37.2], [-0.39, -9.87, 36.86], [2.98, -11.81, 36.8], [-2.45, -9.88, 35.49], [-4.15, -8.15, 35.15], [0.31, -10.22, 34.62], [-2.52, -11.68, 34.34], [-1.04, -8.19, 34.34], [2.39, -10.14, 34.12], [-3.06, -8.19, 32.94], [-0.99, -10.86, 32.57], [3.45, -12.93, 32.0], [-3.14, -9.97, 31.76], [2.12, -10.89, 31.75], [-2.04, -12.84, 31.5], [-3.68, -6.53, 30.34], [-1.61, -9.2, 29.96], [2.82, -11.28, 29.42], [-3.77, -8.32, 29.15], [1.5, -9.24, 29.13], [-2.67, -11.16, 28.91], [-0.51, -9.2, 27.59], [-2.26, -7.57, 27.46], [2.2, -9.7, 26.74], [-0.7, -11.19, 26.7], [-2.88, -11.91, 26.68], [-3.23, -9.47, 26.31], [1.99, -7.0, 38.17], [0.38, -5.47, 37.56], [0.84, -3.12, 37.27], [-1.86, -4.59, 37.2], [-4.18, -5.5, 36.86], [-0.81, -7.44, 36.8], [1.34, -5.51, 35.49], [-0.36, -3.78, 35.15], [-3.48, -5.85, 34.62], [1.27, -7.31, 34.34], [-4.83, -3.82, 34.34], [-1.4, -5.77, 34.12], [0.73, -3.82, 32.94], [-4.77, -6.49, 32.57], [-0.34, -8.56, 32.0], [0.64, -5.6, 31.76], [-1.67, -6.52, 31.75], [1.74, -8.46, 31.5], [0.09, -2.15, 30.35], [-5.39, -4.83, 29.98], [-0.94, -6.9, 29.43], [0.0, -3.95, 29.19], [-2.28, -4.87, 29.15], [1.14, -6.81, 28.9], [-4.32, -4.83, 27.68], [-6.1, -3.2, 27.49], [-1.58, -5.31, 26.75], [-4.37, -6.75, 26.69], [1.02, -7.56, 26.64], [0.59, -5.18, 26.53], [-1.8, -2.63, 38.17], [-3.41, -1.1, 37.56], [0.84, -11.86, 37.27], [-5.65, -0.22, 37.2], [-0.39, -1.12, 36.86], [-4.59, -3.07, 36.8], [-2.45, -1.13, 35.49], [-0.36, -12.52, 35.15], [0.31, -1.48, 34.62], [-2.52, -2.94, 34.34], [2.74, -12.56, 34.34], [-5.18, -1.4, 34.12], [0.73, -12.56, 32.94], [-0.99, -2.12, 32.57], [-4.12, -4.19, 32.0], [-3.14, -1.23, 31.76], [-5.45, -2.15, 31.75], [-2.04, -4.09, 31.5], [0.1, -10.89, 30.34], [-1.62, -0.46, 29.97], [-4.74, -2.51, 29.43], [-0.01, -12.7, 29.19], [-6.1, -0.5, 29.16], [-2.66, -2.43, 28.89], [-0.57, -0.5, 27.64], [1.45, -11.98, 27.46], [-5.46, -0.9, 26.75], [-0.65, -2.43, 26.62], [-2.85, -3.22, 26.64], [-3.3, -0.83, 26.46]], "relaxed_positions_A": [[0.0, -8.74, 6.63], [-1.89, -7.65, 7.69], [-1.89, -9.84, 8.26], [-1.89, -7.65, 9.95], [-3.79, -6.56, 10.51], [0.0, -8.74, 11.57], [0.0, -6.56, 12.93], [0.0, -8.74, 13.97], [-1.89, -7.65, 14.53], [0.0, -8.74, 16.24], [-1.89, -7.65, 16.8], [-1.89, -9.84, 17.85], [-1.88, -7.67, 19.22], [-3.81, -6.54, 20.27], [-0.01, -8.8, 20.89], [-0.03, -6.55, 22.47], [-0.04, -8.79, 23.09], [-1.81, -7.6, 24.07], [-1.89, -5.46, 6.63], [-3.79, -4.37, 7.69], [-3.78, -6.56, 8.26], [-3.79, -4.37, 9.95], [-5.68, -3.28, 10.51], [-1.89, -5.46, 11.57], [-1.89, -3.28, 12.93], [-1.89, -5.46, 13.97], [-3.79, -4.37, 14.53], [-1.89, -5.46, 16.24], [-3.79, -4.37, 16.8], [-3.79, -6.56, 17.85], [-3.79, -4.38, 19.2], [-5.67, -3.29, 20.25], [-1.93, -5.49, 20.83], [-1.93, -3.3, 22.45], [-1.88, -5.43, 23.08], [-3.57, -3.92, 24.55], [-3.78, -2.18, 6.63], [-5.68, -1.09, 7.69], [-5.68, -3.28, 8.26], [-5.68, -1.09, 9.95], [3.79, -13.11, 10.51], [-3.79, -2.19, 11.57], [-3.79, 0.0, 12.93], [-3.79, -2.19, 13.97], [-5.68, -1.09, 14.53], [-3.79, -2.19, 16.24], [-5.68, -1.09, 16.8], [-5.68, -3.28, 17.85], [-5.69, -1.08, 19.2], [-3.77, -13.11, 20.23], [-3.79, -2.17, 20.77], [0.02, -13.11, 22.48], [-3.77, -2.15, 23.05], [-5.69, -1.13, 23.95], [-3.78, -8.74, 6.63], [1.89, -7.65, 7.69], [1.89, -9.84, 8.26], [1.89, -7.65, 9.95], [-0.0, -6.56, 10.51], [-3.79, -8.74, 11.57], [-3.79, -6.56, 12.93], [-3.79, -8.74, 13.97], [1.89, -7.65, 14.53], [-3.79, -8.74, 16.24], [1.89, -7.65, 16.8], [1.89, -9.84, 17.85], [1.87, -7.67, 19.22], [-0.02, -6.57, 20.25], [-3.78, -8.67, 20.87], [-3.86, -6.46, 22.66], [-3.76, -8.63, 23.17], [1.55, -7.64, 24.28], [-5.68, -5.46, 6.63], [0.0, -4.37, 7.69], [0.0, -6.56, 8.26], [0.0, -4.37, 9.95], [-1.89, -3.28, 10.51], [-5.68, -5.46, 11.57], [-5.68, -3.28, 12.93], [-5.68, -5.46, 13.97], [0.0, -4.37, 14.53], [-5.68, -5.46, 16.24], [0.0, -4.37, 16.8], [0.0, -6.56, 17.85], [-0.02, -4.4, 19.21], [-1.9, -3.28, 20.24], [-5.7, -5.48, 20.81], [-5.62, -3.33, 22.5], [-5.8, -5.45, 23.08], [-0.06, -4.32, 23.94], [0.0, -2.18, 6.63], [-1.89, -1.09, 7.69], [-1.89, -3.28, 8.26], [-1.89, -1.09, 9.95], [-0.0, -13.11, 10.51], [0.0, -2.19, 11.57], [0.0, 0.0, 12.93], [0.0, -2.19, 13.97], [-1.89, -1.09, 14.53], [0.0, -2.19, 16.24], [-1.89, -1.09, 16.8], [-1.89, -3.28, 17.85], [-1.88, -1.08, 19.21], [0.01, -13.09, 20.23], [0.01, -2.21, 20.8], [-3.76, -13.1, 22.4], [0.01, -2.17, 23.03], [-1.8, -1.09, 23.92], [1.9, -12.02, 6.63], [0.0, -10.93, 7.69], [0.0, -13.12, 8.26], [0.0, -10.93, 9.95], [-1.89, -9.84, 10.51], [1.89, -12.02, 11.57], [1.89, -9.84, 12.93], [1.89, -12.02, 13.97], [0.0, -10.93, 14.53], [1.89, -12.02, 16.24], [0.0, -10.93, 16.8], [0.0, -13.12, 17.85], [0.01, -10.9, 19.2], [-1.92, -9.84, 20.29], [1.89, -11.99, 20.82], [2.03, -9.83, 22.62], [1.91, -12.07, 23.08], [0.03, -10.92, 23.95], [-1.89, -12.02, 6.63], [-3.79, -10.93, 7.69], [-3.78, -13.12, 8.26], [-3.79, -10.93, 9.95], [1.89, -9.84, 10.51], [-1.89, -12.02, 11.57], [-1.89, -9.84, 12.93], [-1.89, -12.02, 13.97], [-3.79, -10.93, 14.53], [-1.89, -12.02, 16.24], [-3.79, -10.93, 16.8], [-3.79, -13.12, 17.85], [-3.79, -10.89, 19.23], [1.92, -9.83, 20.31], [-1.87, -12.0, 20.8], [-2.03, -9.87, 22.59], [-1.87, -12.08, 23.07], [-3.69, -11.8, 24.61], [-1.78, -11.4, 38.19], [-3.39, -9.88, 37.58], [-2.92, -7.52, 37.29], [1.95, -8.99, 37.21], [-0.37, -9.9, 36.88], [3.0, -11.84, 36.82], [-2.43, -9.91, 35.51], [-4.13, -8.18, 35.17], [0.33, -10.26, 34.64], [-2.5, -11.72, 34.36], [-1.02, -8.22, 34.36], [2.41, -10.17, 34.14], [-3.04, -8.22, 32.96], [-0.97, -10.89, 32.59], [3.47, -12.97, 32.02], [-3.12, -10.0, 31.78], [2.14, -10.92, 31.77], [-2.02, -12.87, 31.52], [-3.66, -6.57, 30.36], [-1.58, -9.24, 29.98], [2.85, -11.32, 29.41], [-3.74, -8.37, 29.17], [1.52, -9.31, 29.15], [-2.64, -11.21, 28.91], [-0.48, -9.22, 27.57], [-2.2, -7.59, 27.42], [2.22, -9.71, 26.74], [-0.68, -11.21, 26.7], [-2.88, -11.92, 26.66], [-3.24, -9.47, 26.28], [2.01, -7.03, 38.19], [0.39, -5.51, 37.58], [0.86, -3.15, 37.29], [-1.84, -4.62, 37.21], [-4.16, -5.53, 36.88], [-0.79, -7.47, 36.82], [1.36, -5.54, 35.51], [-0.35, -3.81, 35.17], [-3.46, -5.88, 34.64], [1.29, -7.34, 34.36], [-4.81, -3.85, 34.36], [-1.38, -5.8, 34.14], [0.74, -3.85, 32.96], [-4.75, -6.52, 32.59], [-0.32, -8.59, 32.02], [0.66, -5.63, 31.78], [-1.65, -6.55, 31.77], [1.76, -8.5, 31.52], [0.11, -2.19, 30.36], [-5.36, -4.86, 29.99], [-0.93, -6.95, 29.44], [0.04, -3.99, 29.19], [-2.26, -4.92, 29.15], [1.16, -6.86, 28.93], [-4.29, -4.84, 27.66], [-6.04, -3.23, 27.45], [-1.54, -5.3, 26.74], [-4.37, -6.78, 26.73], [1.03, -7.57, 26.65], [0.6, -5.18, 26.47], [-1.78, -2.66, 38.19], [-3.39, -1.13, 37.58], [0.86, -11.9, 37.29], [-5.63, -0.25, 37.21], [-0.37, -1.16, 36.88], [-4.57, -3.1, 36.82], [-2.43, -1.17, 35.51], [-0.35, -12.56, 35.17], [0.33, -1.51, 34.64], [-2.5, -2.97, 34.36], [2.76, -12.59, 34.36], [-5.16, -1.43, 34.14], [0.74, -12.59, 32.96], [-0.97, -2.15, 32.59], [-4.11, -4.22, 32.02], [-3.12, -1.26, 31.78], [-5.43, -2.18, 31.77], [-2.02, -4.12, 31.52], [0.11, -10.94, 30.35], [-1.59, -0.49, 29.98], [-4.72, -2.55, 29.43], [0.01, -12.75, 29.2], [-6.09, -0.56, 29.17], [-2.63, -2.49, 28.9], [-0.54, -0.5, 27.6], [1.49, -12.01, 27.44], [-5.45, -0.89, 26.74], [-0.65, -2.45, 26.65], [-2.84, -3.24, 26.61], [-3.31, -0.83, 26.41]], "largest_force_eV_per_A": 0.038}, "run_times": ["structure search with the learned potential PET-MAD and D3 (234 atoms): 400 s on 16 vCPUs (Intel Xeon).", "r²SCAN+rVV10 potentials and edges of a bulk crystal in our DFT code (6 atoms): 11 s on 16 vCPUs (AMD EPYC).", "HSE06 band edges of a bulk crystal in our DFT code (6 atoms): 9 s on 16 vCPUs (AMD EPYC).", "r²SCAN+rVV10 relaxation of a slab in our DFT code, 3 runs (90 to 234 atoms): 107 to 859 s each on 16 vCPUs (AMD EPYC, Intel Xeon).", "r²SCAN+rVV10 single point of a slab in our DFT code (234 atoms): 375 s on 60 vCPUs (Intel Xeon).", "r²SCAN+rVV10 single point of a slab in our DFT code, 2 runs (90 to 144 atoms): 122 to 274 s each on 16 vCPUs (Intel Xeon)."]}